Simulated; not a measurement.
{"property": "cleavage with guests", "host": "Rh", "host_structure": "fcc", "plane": "(1 1 1)", "guest": "Ti on Rh sites", "coverage": "4.0 per nm², which is 1 in 4 of the plane's own cells", "series": ["The cleavage of fcc Rh on (1 1 1), with guests on Rh sites, 1 in 4 cells", "The cleavage of fcc Rh on (1 1 1), with Ti on Rh sites"], "definition": "The guests lie in an ordered sheet at the cut. The work of separation is the energy to part the crystal at a cut, per unit area, and so is the sum of the two new faces' energies. The rigid one moves the two sides apart with no atom relaxed, and the traction is its slope with the opening. The relaxed work's change for each guest is the guest's energy on the new face less that in the crystal, which is the segregation energy in Rice and Wang's theory of embrittlement. A negative one weakens the crystal. The number of guests is fixed, as in a fast fracture, and every cell is neutral. The relaxed work takes them from their lowest form in the crystal to their lowest on a face, and the rigid one parts the crystal as it has relaxed around them. The rigid values are those of one cut. The cut one layer further along, or one that leaves the guests on the other half, can be weaker. Other defects of the same atoms in the crystal, such as an interstitial guest beside a vacancy, weren't searched, and may be lower. The z axis is the plane's normal, so a slab's upper face is (1 1 1).", "method": "r²SCAN in VASP 6.6.1 (a patched build), on 28 sites that are 15.4 Å thick, in a cell of 5.37 × 5.37 Å at 60°, with about 12.5 Å of vacuum once they're apart. The learned potential PET-MAD ranked the plane's cuts, of which r²SCAN's lowest was taken, and searched the clean faces for a reconstruction in this cell. It then relaxed the guest from the faces' outermost Rh sites, and from each sort of Rh site in the crystal, in 22 relaxations. r²SCAN relaxed the lowest forms, and every value and structure here is DFT's. In the crystal the plane's lattice and the cell's lean were held, and its height relaxed on the coarser mesh, so the traction at no opening isn't quite zero. Moments were tried with the guest in the crystal and on a face. In the guest's relaxations, the host's own atoms were given moments only on a face whose clean form has some. Proposed forms in which a layer peels off, or a whole dense plane of a clean face slides onto other sites, were left out, since in a metastable crystal they begin another phase. The slab's middle, with 4 of its atoms, was held as in the crystal. The rest was relaxed on 25 k-points, and the energy is on 75 k-points, with Methfessel–Paxton smearing of 0.16 eV and, where its faces differ, a dipole correction. A relaxation had that only if the slab has a gap and its two vacuum levels differ by over 1 eV. The closed cell has the same points in the plane, and its cut was opened by lengthening its third vector, with fewer points along that as it opens, which can move the curve's tail by up to 3% of the work. All values are from plane waves to 600 eV and the PAW datasets Rh_sv_GW and Ti_sv_GW. Stresses were corrected for the basis's Pulay stress. Moments, parallel on each face, were tried on any d elements among the atoms that lose bonds. A magnetic state is given if it's over 4 meV lower, so where moments are just setting in, a traction can be too high by a few per cent of the peak. PBEsol, RPBE and r²SCAN+rVV10 repeated the key energies, and the traction at r²SCAN's peak, as single points on its structures, strained to their own lattices, but for r²SCAN+rVV10, which is on r²SCAN's. The other functionals had the starting moments of r²SCAN's magnetic states, and tried no others. Bader's charges are from critic2. Neighbours are listed out to 3.28 Å, or to 1.22 times the nearest one's distance if that is more, and gaps are those on the k-mesh. There is no spin–orbit coupling, zero-point motion or temperature.", "known_errors": "On the cases calculated so far, the main method missed its check against published measurements, most of them taken from abstracts or at second hand: against solutes' measured enthalpies of segregation to elements' surfaces, the sign was right in 63 of 69. The size was off by 85% (0.33 eV) at the median of 30, and typically 1.7 times the measured one, and the order was right in 87% of the pairs whose measurements differ by over 30%. In a few tests, a finer k-mesh, a thicker slab or single points in a second code, our DFT code, moved a guest's change in the relaxed work by about 0.01 eV, or under 1% of its cell's work. A harder search of 9 random cases moved none by over 0.01 eV. Those forms are included, but a face, or a guest on a site, may have a lower one too. The changes in the rigid work and the traction depend far more on the guest's form, and on how it lies to the cut: with N in AlN, two equally low forms give the first as 0.0 and −1.0 eV. ", "doubts": ["Some of these results are doubtful; see the notes after them."], "change_in_the_relaxed_work_eV_per_guest": {"r2SCAN": 0.35, "PBEsol": 0.26, "RPBE": 0.36, "r2SCAN+rVV10": 0.29}, "agreement_on_that_change": "The methods agree on the sign. They span 0.1 eV, or 32% of their mean size.", "change_in_the_relaxed_work_percent": {"r2SCAN": 4.9, "PBEsol": 3.5, "RPBE": 6.2, "r2SCAN+rVV10": 3.5}, "change_in_the_rigid_work_eV_per_guest": {"r2SCAN": 0.43, "PBEsol": 0.34, "RPBE": 0.45, "r2SCAN+rVV10": 0.38}, "change_in_the_peak_traction_percent": {"r2SCAN": 1.9, "PBEsol": -0.6, "RPBE": 1.4, "r2SCAN+rVV10": 1.2}, "agreement_on_the_traction's_change": "A method is within 1.5 percentage points of zero, so the sign is unsure. The methods span 2.5 percentage points, or 196% of their mean size.", "relaxed_work_of_separation_J_per_m2": {"with_guests": {"r2SCAN": 4.77, "PBEsol": 5.08, "RPBE": 3.88, "r2SCAN+rVV10": 5.51}, "clean": {"r2SCAN": 4.54, "PBEsol": 4.91, "RPBE": 3.65, "r2SCAN+rVV10": 5.32}}, "peak_traction_GPa": {"with_guests": {"r2SCAN": 35.2, "PBEsol": 37.6, "RPBE": 30.2, "r2SCAN+rVV10": 37.5}, "clean": {"r2SCAN": 34.5, "PBEsol": 37.8, "RPBE": 29.8, "r2SCAN+rVV10": 37.1}}, "cut": {"bonds_broken_in_the_cell": "12 Rh–Rh of 2.69 Å", "outermost_atoms": "4 Rh on both faces", "gap_between_its_atomic_planes_ang": 2.19}, "perfect_crystal_r2SCAN": {"space_group": "Fm-3m (225)", "conventional_cell_to_which_the_indices_refer": {"a_ang": 3.8}, "atoms": [{"element": "Rh", "neighbours_ang": "12 Rh at 2.687", "bader_charge_e": 0.0}]}, "guest_in_the_crystal_r2SCAN": {"distance_from_the_cut's_middle_ang": 1.09, "neighbours_ang": "12 Rh at 2.684", "bader_charge_e": 1.54, "expansion_along_the_normal_on_the_coarser_mesh_ang": 0.05, "that_on_the_finer_mesh_estimated_from_its_remaining_stress_ang": 0.02, "starts_on_the_coarser_mesh": [{"start": "one of the search's", "ended": "as the one given"}], "structure": {"cell_ang": [[5.374, 0.0, 0.0], [2.687, 4.654, 0.0], [-2.687, -1.551, 15.406]], "atoms_ang": ["Rh 1.344 0.776 1.087", "Rh 2.687 1.551 3.297", "Rh 4.031 2.327 5.509", "Rh 5.372 3.102 7.701", "Rh 6.718 3.879 9.854", "Rh 8.063 4.655 12.118", "Rh 2.689 3.102 1.087", "Rh 4.031 3.879 3.297", "Rh 5.372 4.655 5.504", "Rh 6.718 5.432 7.701", "Rh 8.061 6.206 9.908", "Rh 9.405 6.980 12.118", "Rh 10.749 7.757 14.306", "Rh 4.031 0.777 1.087", "Rh 5.374 1.551 3.297", "Rh 6.718 2.325 5.504", "Rh 8.063 3.102 7.701", "Rh 9.405 3.878 9.908", "Rh 10.747 4.655 12.118", "Rh 12.092 5.430 14.306", "Rh 5.373 3.102 1.087", "Rh 6.718 3.879 3.351", "Rh 8.063 4.655 5.504", "Rh 9.405 5.430 7.696", "Rh 10.749 6.206 9.908", "Rh 12.092 6.981 12.118", "Rh 13.436 7.757 14.306", "Ti 9.405 5.430 14.306"]}}, "guest_on_a_face_r2SCAN": {"face": "upper", "height_over_the_host's_outermost_atom_ang": -0.05, "neighbours_ang": "3 Rh at 2.610, 6 Rh at 2.688", "bader_charge_e": 1.47, "work_function_eV": {"upper_face": 4.93, "lower_face": 5.13}, "starts_on_the_coarser_mesh": [{"start": "one of the search's", "ended": "as the one given"}], "structure": {"cell_ang": [[5.374, 0.0, 0.0], [2.687, 4.654, 0.0], [0.0, 0.0, 25.7]], "atoms_ang": ["Rh 1.344 0.775 6.287", "Rh 2.689 1.552 8.442", "Rh 4.031 2.326 10.633", "Rh 5.375 3.102 12.832", "Rh 6.718 3.878 14.973", "Rh 8.071 4.659 17.245", "Rh 2.687 3.102 6.298", "Rh 4.031 3.876 8.442", "Rh 5.374 4.654 10.617", "Rh 6.718 5.429 12.832", "Rh 8.061 6.206 15.055", "Rh 9.405 6.970 17.245", "Rh 10.763 7.748 19.400", "Rh 4.031 0.774 6.298", "Rh 5.373 1.552 8.442", "Rh 6.718 2.326 10.617", "Rh 8.062 3.102 12.832", "Rh 9.405 3.877 15.055", "Rh 10.739 4.659 17.245", "Rh 12.092 5.446 19.400", "Rh 5.375 3.102 6.298", "Rh 6.718 3.878 8.446", "Rh 8.062 4.654 10.617", "Rh 9.405 5.429 12.832", "Rh 10.750 6.206 15.055", "Rh 12.092 6.981 17.270", "Rh 13.422 7.748 19.400", "Ti 9.405 5.429 19.352"]}}, "clean_slab_r2SCAN": {"work_function_eV": 5.12, "largest_move_from_the_crystal's_sites_ang": 0.05}, "rigid_opening_with_guests_r2SCAN": {"columns": ["opening_ang", "energy_J_per_m2", "traction_GPa", "largest_moment_muB"], "rows": ["0 | 0.0 | 0.39 | –", "0.25 | 0.435 | 29.3 | –", "0.45 | 1.096 | 35.1 | –", "0.49 | 1.236 | 35.2 | –", "0.65 | 1.789 | 33.7 | –", "0.9 | 2.567 | 28.3 | –", "1.4 | 3.677 | 16.5 | –", "2.2 | 4.491 | 5.61 | 0.5", "apart | 4.869 | – | 0.49"]}, "rigid_opening_clean_r2SCAN": {"columns": ["opening_ang", "energy_J_per_m2", "traction_GPa"], "rows": ["0 | 0.0 | 0.17", "0.25 | 0.437 | 29.2", "0.45 | 1.093 | 34.5", "0.65 | 1.77 | 32.6", "0.9 | 2.513 | 26.8", "1.4 | 3.545 | 15.1", "2.2 | 4.276 | 4.88", "apart | 4.594 | –"]}, "notes_on_the_results": {"doubts": ["From either of two starts, a single point for PBEsol's value kept under half the moments of the state that it repeats, so it may be another magnetic state's.", "From either of two starts, a single point for RPBE's value kept under half the moments of the state that it repeats, so it may be another magnetic state's.", "r²SCAN gave the host's atoms at the faces moments of up to 0.49 μB, though the crystal isn't a magnet. It tends to overstate metals' magnetism."]}, "run_times": ["r²SCAN relaxation of the crystal, in VASP (1 atoms): 168 s on 16 vCPUs (AMD EPYC).", "a search of cuts and their faces on the learned potential PET-MAD (7 atoms): 60 s on 16 vCPUs (Intel Xeon).", "r²SCAN relaxation of a slab, in VASP (7 atoms): 399 s on 16 vCPUs (AMD EPYC).", "r²SCAN trial of moments, in VASP (7 atoms): 632 s on 16 vCPUs (AMD EPYC).", "r²SCAN relaxation of a slab, from a shake, in VASP (7 atoms): 745 s on 16 vCPUs (AMD EPYC).", "a search of faces in a wider cell on the learned potential PET-MAD (28 atoms): 215 s on 16 vCPUs (AMD EPYC).", "r²SCAN relaxation of a slab, in VASP, 2 runs (28 atoms): 482 to 3,127 s each on 32 vCPUs (AMD EPYC).", "r²SCAN trial of moments, in VASP, 3 runs (28 atoms): 903 to 2,100 s each on 32 vCPUs (AMD EPYC).", "r²SCAN relaxation of a slab, from a shake, in VASP (28 atoms): 6,677 s on 32 vCPUs (AMD EPYC).", "a search of a guest's sites on the learned potential PET-MAD (28 atoms): 86 s on 16 vCPUs (AMD EPYC).", "r²SCAN single point of the closed cell, in VASP, 3 runs (28 atoms): 384 to 1,300 s each on 32 vCPUs (AMD EPYC, Intel Xeon).", "r²SCAN single point of a slab, in VASP, 4 runs (28 atoms): 1,562 to 3,304 s each on 32 vCPUs (AMD EPYC, Intel Xeon).", "r²SCAN single point of a partly opened cut, in VASP, 13 runs (28 atoms): 842 to 7,288 s each on 32 vCPUs (AMD EPYC, Intel Xeon).", "PBEsol relaxation of the crystal, in VASP (1 atoms): 27 s on 16 vCPUs (AMD EPYC).", "PBEsol single point of the closed cell, in VASP, 2 runs (28 atoms): 501 to 693 s each on 32 vCPUs (AMD EPYC).", "PBEsol single point of a slab, in VASP, 5 runs (28 atoms): 475 to 3,380 s each on 32 vCPUs (AMD EPYC, Intel Xeon).", "PBEsol single point of a partly opened cut, in VASP, 2 runs (28 atoms): 564 to 612 s each on 32 vCPUs (AMD EPYC).", "RPBE relaxation of the crystal, in VASP (1 atoms): 35 s on 16 vCPUs (AMD EPYC).", "RPBE single point of the closed cell, in VASP, 2 runs (28 atoms): 401 to 915 s each on 32 vCPUs (AMD EPYC).", "RPBE single point of a slab, in VASP, 5 runs (28 atoms): 646 to 3,309 s each on 32 vCPUs (AMD EPYC, Intel Xeon).", "RPBE single point of a partly opened cut, in VASP, 2 runs (28 atoms): 758 to 899 s each on 32 vCPUs (AMD EPYC).", "r²SCAN+rVV10 single point of the closed cell, in VASP, 2 runs (28 atoms): 573 to 1,345 s each on 32 vCPUs (AMD EPYC).", "r²SCAN+rVV10 single point of a slab, in VASP, 5 runs (28 atoms): 882 to 11,317 s each on 32 vCPUs (AMD EPYC, Intel Xeon).", "r²SCAN+rVV10 single point of a partly opened cut, in VASP, 2 runs (28 atoms): 1,178 to 1,855 s each on 32 vCPUs (AMD EPYC).", "r²SCAN relaxation of the crystal with its guest, in VASP (28 atoms): 994 s on 32 vCPUs (AMD EPYC)."]}